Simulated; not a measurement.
{"series": "The wires of RhAl (CsCl type) along [100]", "what_changes": "the diameter, and with it the cross-section's shape and any surplus element", "about": "These values are gathered from the members' own records, and the series may have further members that aren't given here. A pair of members is compared in the methods that have both. The methods disagree on it if two put it in opposite orders, each by more than any stated margin, and it's otherwise too close to tell if one is within that margin. Signs are counted likewise. A percentage is null where the mean size is within the margin. Agreement between methods doesn't show that they're right.", "quantities": [{"quantity": "the ballistic conductance per area along [100], in 1/(fΩ m²)", "methods_and_checks": [{"for": ["0.48 nm, of Al2Rh2", "1.84 nm, of Al30Rh30"], "about": "Plane-wave DFT in VASP, for perfect, free-standing cuts through the crystal, relaxed in r²SCAN in their shortest repeat, and scaled to each other method's lattice. Sizes are nominal. The ballistic conductance counts the open channels at 300 K, and isn't a resistivity. It hasn't been checked against measurements."}, {"for": ["0.58 nm, of Al3Rh3", "0.82 nm, of Al6Rh6", "0.95 nm, of Al8Rh8", "1.16 nm, of Al12Rh12", "1.46 nm, of Al19Rh19"], "about": "Plane-wave DFT in VASP, for perfect, free-standing cuts through the crystal, relaxed in r²SCAN in their shortest repeat, and scaled to each other method's lattice. PBEsol+SOC has spin–orbit coupling. Sizes are nominal. The ballistic conductance counts the open channels at 300 K, and isn't a resistivity. It hasn't been checked against measurements."}], "members": [{"member": "0.48 nm, of Al2Rh2", "note": "It has moments in r²SCAN, unlike the bulk in these runs. r²SCAN tends to overestimate a metal's moments, so they may be too large or spurious.", "r²SCAN": 0.874, "PBEsol": 0.947, "RPBE": 0.863}, {"member": "0.58 nm, of Al3Rh3", "r²SCAN": 0.889, "PBEsol": 0.96, "RPBE": 0.906, "PBEsol+SOC": 0.966}, {"member": "0.82 nm, of Al6Rh6", "r²SCAN": 0.908, "PBEsol": 0.87, "RPBE": 0.81, "PBEsol+SOC": 0.858}, {"member": "0.95 nm, of Al8Rh8", "r²SCAN": 0.778, "PBEsol": 0.814, "RPBE": 0.773, "PBEsol+SOC": 0.806}, {"member": "1.16 nm, of Al12Rh12", "r²SCAN": 0.763, "PBEsol": 0.787, "RPBE": 0.757, "PBEsol+SOC": 0.754}, {"member": "1.46 nm, of Al19Rh19", "r²SCAN": 0.459, "PBEsol": 0.49, "RPBE": 0.451, "PBEsol+SOC": 0.492}, {"member": "1.84 nm, of Al30Rh30", "r²SCAN": 0.429, "PBEsol": 0.435, "RPBE": 0.414}], "agreement": {"margin": 0.01, "all methods": {"on_each_member's_sign": {"agree": 7, "disagree": 0}, "on_each_pair's_order": {"agree": 19, "disagree": 2}}, "PBEsol against r²SCAN": {"on_each_member's_sign": {"agree": 7, "disagree": 0}, "on_each_pair's_order": {"agree": 19, "disagree": 2}, "mean_difference": 0.029, "mean_absolute_difference_as_percent_of_the_mean_size": 5.5, "mean_absolute_difference_in_changes_between_members_as_percent_of_their_mean_size": 19.7}, "RPBE against r²SCAN": {"on_each_member's_sign": {"agree": 7, "disagree": 0}, "on_each_pair's_order": {"agree": 19, "disagree": 2}, "mean_difference": -0.018, "mean_absolute_difference_as_percent_of_the_mean_size": 3.1, "mean_absolute_difference_in_changes_between_members_as_percent_of_their_mean_size": 15.4}, "PBEsol+SOC against r²SCAN": {"on_each_member's_sign": {"agree": 5, "disagree": 0}, "on_each_pair's_order": {"agree": 9, "disagree": 1}, "mean_difference": 0.0158, "mean_absolute_difference_as_percent_of_the_mean_size": 5.2, "mean_absolute_difference_in_changes_between_members_as_percent_of_their_mean_size": 28.9}}}, {"quantity": "the excess energy over the bulk and any surplus element, for the nominal surface, in J/m²", "methods_and_checks": [{"for": ["0.48 nm, of Al2Rh2", "1.84 nm, of Al30Rh30"], "about": "Plane-wave DFT in VASP, for perfect, free-standing cuts through the crystal, relaxed in r²SCAN in their shortest repeat, and scaled to each other method's lattice. Sizes are nominal. The ballistic conductance counts the open channels at 300 K, and isn't a resistivity. It hasn't been checked against measurements."}, {"for": ["0.58 nm, of Al3Rh3", "0.82 nm, of Al6Rh6", "0.95 nm, of Al8Rh8", "1.16 nm, of Al12Rh12", "1.46 nm, of Al19Rh19"], "about": "Plane-wave DFT in VASP, for perfect, free-standing cuts through the crystal, relaxed in r²SCAN in their shortest repeat, and scaled to each other method's lattice. PBEsol+SOC has spin–orbit coupling. Sizes are nominal. The ballistic conductance counts the open channels at 300 K, and isn't a resistivity. It hasn't been checked against measurements."}], "members": [{"member": "0.48 nm, of Al2Rh2", "note": "It has moments in r²SCAN, unlike the bulk in these runs. r²SCAN tends to overestimate a metal's moments, so they may be too large or spurious.", "r²SCAN": 2.51, "PBEsol": 2.64, "RPBE": 2.08}, {"member": "0.58 nm, of Al3Rh3", "r²SCAN": 2.52, "PBEsol": 2.61, "RPBE": 2.07}, {"member": "0.82 nm, of Al6Rh6", "r²SCAN": 2.38, "PBEsol": 2.47, "RPBE": 1.95}, {"member": "0.95 nm, of Al8Rh8", "r²SCAN": 2.35, "PBEsol": 2.44, "RPBE": 1.92}, {"member": "1.16 nm, of Al12Rh12", "r²SCAN": 2.37, "PBEsol": 2.45, "RPBE": 1.94}, {"member": "1.46 nm, of Al19Rh19", "r²SCAN": 2.4, "PBEsol": 2.49, "RPBE": 1.98}, {"member": "1.84 nm, of Al30Rh30", "r²SCAN": 2.32, "PBEsol": 2.41, "RPBE": 1.91}], "agreement": {"margin": 0.03, "all methods": {"on_each_member's_sign": {"agree": 7, "disagree": 0}, "on_each_pair's_order": {"agree": 13, "disagree": 0, "too_close_to_tell": 8}}, "PBEsol against r²SCAN": {"on_each_member's_sign": {"agree": 7, "disagree": 0}, "on_each_pair's_order": {"agree": 14, "disagree": 0, "too_close_to_tell": 7}, "mean_difference": 0.0943, "mean_absolute_difference_as_percent_of_the_mean_size": 3.9, "mean_absolute_difference_in_changes_between_members_as_percent_of_their_mean_size": 15.8}, "RPBE against r²SCAN": {"on_each_member's_sign": {"agree": 7, "disagree": 0}, "on_each_pair's_order": {"agree": 13, "disagree": 0, "too_close_to_tell": 8}, "mean_difference": -0.429, "mean_absolute_difference_as_percent_of_the_mean_size": 17.8, "mean_absolute_difference_in_changes_between_members_as_percent_of_their_mean_size": 14.7}}}]}